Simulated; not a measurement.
{"formula": "Pt3CuSi5", "space_group": "C2/c", "property": "plasma frequency and Fermi velocity", "method": {"name": "r²SCAN", "program": "The DFT code and BoltzTraP2 26.3.1", "known_error": "In our tests on 28 metals, its plasma frequencies missed the measured ones by 13% in the median and were mostly too high, most of all in the magnets Fe and FeSn, at 1.7 and 2.6 times the measured."}, "notes": ["BoltzTraP2 interpolated the bands from 13208 irreducible k-points. The sums over the Fermi surface are at 300 K, without spin–orbit coupling. The plasma frequency is Drude's, unscreened. All electrons are taken to have one mean free path λ, which isn't calculated. Correlations that make electrons heavier are left out."], "values": {"plasma_frequency_eV": 4.62, "rms_fermi_velocity_1e5_m_per_s": 6.97, "resistivity_times_mean_free_path_1e-16_ohm_m2": 17.4, "lowest_plasma_frequency_eV": 4.36, "highest_plasma_frequency_eV": 4.88, "resistivity_times_mean_free_path_along_best_axis_1e-16_ohm_m2": 16.4, "resistivity_times_mean_free_path_along_worst_axis_1e-16_ohm_m2": 18.4}, "structure": {"cell": {"a": 13.057, "b": 5.802, "c": 7.782, "beta": 106.79}, "sites": [["Pt", "4a", 0, 0, 0], ["Pt", "8f", 0.1777, 0.4849, 0.3393], ["Cu", "4e", 0, 0.6981, 0.25], ["Si", "4e", 0, 0.2652, 0.25], ["Si", "8f", 0.1604, 0.2424, 0.5895], ["Si", "8f", 0.1626, 0.2386, 0.0734]], "relaxed_in": "r²SCAN", "starting_structure": "a guess, made by putting other elements into another crystal's structure, and relaxing or resizing it with learned potentials"}, "ground_state": {"method": "r²SCAN", "program": "dft", "energy_above_hull_meV_per_atom": 22, "magnetic_order": "none"}, "notes_on_the_results": {"notes": ["The plasma frequency is 4.88 eV at 5° from [101], 4.61 at 23° from c and 4.36 along b, with a root mean square of 4.62. On their own k-mesh, these sums have 0.26 states per eV and atom at the Fermi level.", "The resistivity times λ is 16.4 × 10⁻¹⁶ Ω m² at 10° from [101], 17.4 at 20° from [10−1] and 18.4 along b, with a harmonic mean of 17.4."]}, "run_times": {"this_property": ["r²SCAN single point with band energies, 28 runs (18 atoms, 192 k-points): from 19 s (bands at 85 k-points) to 88 s (bands at 1,016 k-points) on 16 vCPUs (AMD EPYC), summing to 23 min.", "BoltzTraP2, band interpolation and Boltzmann transport, 4 runs (18 atoms, 6 bands): from 5 s (85 irreducible k-points) to 16 s (1,640 irreducible k-points) on 4 vCPUs (AMD EPYC), summing to 33 s.", "BoltzTraP2, band interpolation and Boltzmann transport, 2 runs (18 atoms, 6 bands): 74 s (4,460 irreducible k-points) and 8.9 min (13,208 irreducible k-points) on 32 vCPUs.", "Together these used 12 vCPU-hours."]}}